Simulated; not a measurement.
{"title": "Diffusion of F through RuTi, as an interstitial", "series": ["F in intermetallic compounds, between the sites", "Light impurities in RuTi, between the sites"], "method": "Plane-wave PAW DFT in VASP 6.6.1, in a neutral periodic cell of the ideal crystal, of fixed size, with no spin–orbit coupling. The supercells have no spin, though PBEsol tested the guest's main structures for a moment. The learned potentials PET-OMat-S 1.0 and PET-MAD-S 1.6 proposed structures and shaped the optimiser's steps, and give none of the values. r²SCAN relaxed them with quicker settings: a coarse 2×2×2 k-mesh, a smearing of 0.2 eV, a cutoff of 400 eV, and softer PAW datasets, some with fewer semicore shells. Those also gave the guest's force constants, by central differences with the host held still. Its final energies are single points at 500 eV, with the recommended or harder datasets, on a 5×5×5 mesh in the coarse mesh's density (Harris's energy), extrapolated from a smearing of 0.1 eV to none. For those each structure was given any symmetry that it had within 0.1 Å, and stretched to those datasets' lattice, which was relaxed at 800 eV. r²SCAN+rVV10, PBEsol and RPBE gave single points at those structures on the coarse mesh, stretched to each one's own lattice (for r²SCAN+rVV10 only to first order, by the pressure), and take r²SCAN's correction for the mesh and its force constants. Each relaxed its own gases and elements.", "search": "Between them the potentials found 5 forms and tried 44 paths. r²SCAN's runs on those that could matter numbered 4 for single points, 2 for relaxations and 1 for searches for saddles. Each new saddle that converged was followed down to its ends. Twenty random cases were searched again, harder and from another seed but with the same potentials. They gave no path that was over 0.02 eV (1%) lower. The guest may push out a host atom that stays near, but the crystal has no other defect. In a real film, grain boundaries are often much faster than the lattice.", "definitions": "A migration barrier is the highest saddle of the lowest path found on which the guest can travel without end in those directions, over its lowest form. Directions are on the conventional cell's three axes. The diffusivity is a lone interstitial's, from harmonic transition-state theory for each hop found, summed over the crystal's network of them. It counts only the guest's own vibrations, and leaves out the host's, tunnelling, recrossing, expansion, melting and changes of phase. The theory fails where a barrier is under a few kT, and an error of 0.1 eV is 0.75 decades at 400 °C. The activation energy and D₀ are those of the tangent to ln D against 1/kT. The permeability is the interstitials' steady flux times a film's thickness, with 1 bar of each named gas on one side and no guest on the other. It assumes a dilute solution, surfaces in equilibrium with the gases, and that no compound of the guest forms, so under a reactive gas it's only a coefficient, to be scaled down to the guest's real activity. A relaxation volume is the defect's swelling of the crystal at a fixed shape: the rise in the cell's pressure times its volume, over the bulk modulus for an even scaling of the perfect crystal. A free crystal's can differ much where the crystal is anisotropic or its atoms shift under pressure, and a small one even in sign. The strain energy is roughly what the even swelling would release, and hasn't been taken off.", "known_errors": "We found no sound measurement for this sort of guest and host, so these values are unchecked. In tests, a still finer mesh moved barriers by up to 0.04 eV (3%) in eight cases, harder datasets at 600 eV by up to 0.01 eV (1%) in six, and a self-consistent density by as much in five. The fine mesh's own correction can be 0.2 eV (about 10%), so the path that the coarse one chose may not be quite the lowest. The cell's size wasn't tested. Relaxation volumes come from the coarse mesh, and were up to 12% off for five interstitials, and probably about 20% for copper's vacancy, though one doubtful test gave 50%. A hop that seemed to lie well under the highest had only one single point, which can miss its top.", "host": {"name": "RuTi", "structure": "CsCl type", "space_group": "Pm-3m (221)", "r²SCAN lattice constants, Å": [3.072, 3.072, 3.072], "r²SCAN bulk modulus, under a uniform stretch with no relaxation, GPa": 229, "supercell": "108 sites, about 13 Å or more from their images", "formation energy, eV per atom": {"r²SCAN": -0.85, "r²SCAN+rVV10": -0.85, "PBEsol": -0.75, "RPBE": -0.74}, "r²SCAN mean Bader charges, e": {"Ru": -1.43, "Ti": 1.43}}, "traps": "In r²SCAN, the Ru vacancy binds this guest by 3.55 eV. In r²SCAN, the Ti vacancy binds this guest by 2.25 eV. That vacancy isn't a plain one: with the guest a host atom takes another element's site. With vacancies in equilibrium, r²SCAN has at most about 10^-5 of the guests as interstitials at 400 °C. So a measured diffusivity would be that much lower, unless the guest moves faster with vacancies, which wasn't calculated. Such traps lower the effective diffusivity, but not the steady permeation by interstitials.", "values": {"migration barrier in all three dimensions, eV": {"static": {"r²SCAN": 0.64, "r²SCAN+rVV10": 0.67, "PBEsol": 0.56, "RPBE": 0.45}, "with zero-point energies": {"r²SCAN": 0.64, "r²SCAN+rVV10": 0.66, "PBEsol": 0.56, "RPBE": 0.45}}, "agreement": "r²SCAN, r²SCAN+rVV10, PBEsol and RPBE put the lowest static barrier from 0.45 to 0.67 eV, a spread of 34% of r²SCAN's value. Only r²SCAN is at its own minimum and saddle, which may explain part of that.", "diffusivity": {"log₁₀ D, with D in m²/s": {"100 °C": {"r²SCAN": -16.1, "r²SCAN+rVV10": -16.5, "PBEsol": -15.1, "RPBE": -13.6}, "400 °C": {"r²SCAN": -12.3, "r²SCAN+rVV10": -12.5, "PBEsol": -11.7, "RPBE": -10.8}, "800 °C": {"r²SCAN": -10.5, "r²SCAN+rVV10": -10.6, "PBEsol": -10.1, "RPBE": -9.6}}, "activation energy at 400 °C, eV": {"r²SCAN": 0.64, "r²SCAN+rVV10": 0.67, "PBEsol": 0.56, "RPBE": 0.45}, "log₁₀ D₀ at 400 °C, with D₀ in m²/s": {"r²SCAN": -7.5, "r²SCAN+rVV10": -7.5, "PBEsol": -7.5, "RPBE": -7.5}}, "log₁₀ of the permeability, in atoms m⁻¹ s⁻¹": {"under F₂": {"100 °C": {"r²SCAN": 0.4, "r²SCAN+rVV10": 0.3, "PBEsol": -3.1, "RPBE": -4.3}, "400 °C": {"r²SCAN": 8.1, "r²SCAN+rVV10": 8.1, "PBEsol": 6.2, "RPBE": 5.5}, "800 °C": {"r²SCAN": 11.8, "r²SCAN+rVV10": 11.8, "PBEsol": 10.6, "RPBE": 10.2}}, "under HF and H₂": {"100 °C": {"r²SCAN": -37.0, "r²SCAN+rVV10": -37.1, "PBEsol": -40.2, "RPBE": -40.1}, "400 °C": {"r²SCAN": -12.7, "r²SCAN+rVV10": -12.8, "PBEsol": -14.5, "RPBE": -14.4}, "800 °C": {"r²SCAN": -1.4, "r²SCAN+rVV10": -1.4, "PBEsol": -2.5, "RPBE": -2.5}}}}, "the lowest form, in r²SCAN": {"form": "The guest lies 1.53 Å from the nearest site, which is one of Ru.", "guest's nearest atoms' distances, Å": {"Ru": [1.97, 1.97], "Ti": [2.23, 2.23, 2.23, 2.23]}, "guest's Bader charge, e": -0.82, "guest's Bader volume, Å³": 7.7, "quanta of the guest's vibrations, meV": [15, 15, 87], "relaxation volume, Å³": 11.9, "strain energy of the fixed cell, eV": 0.07, "atoms around the guest (x y z from it, Å)": "Ru 0.00 1.97 0.00; Ru 0.00 -1.97 0.00; Ti 1.58 0.00 -1.58; Ti -1.58 0.00 -1.58; Ti 1.58 0.00 1.58; Ti -1.58 0.00 1.58; Ru -3.06 -1.56 0.00; Ru 0.00 -1.56 3.06; Ru 0.00 1.56 -3.06; Ru 3.06 1.56 0.00; Ru 0.00 -1.56 -3.06; Ru 3.06 -1.56 0.00; Ru -3.06 1.56 0.00; Ru 0.00 1.56 3.06"}, "the highest saddle for travel in all three dimensions, in r²SCAN": {"on a hop in which": "the guest moves 2.17 Å", "form": "The guest lies 1.54 Å from the nearest site, which is one of Ti.", "guest's nearest atoms' distances, Å": {"Ti": [1.87, 1.87], "Ru": [2.25, 2.35, 2.35]}, "guest's Bader charge, e": -0.82, "guest's Bader volume, Å³": 7.6, "quanta of the guest's vibrations across the path, meV": [28, 82], "relaxation volume, Å³": 13.6, "strain energy of the fixed cell, eV": 0.09, "atoms around the guest (x y z from it, Å)": "Ti -0.12 -1.86 -0.12; Ti -0.12 1.86 -0.12; Ru 1.59 0.00 1.59; Ru -1.77 0.00 1.55; Ru 1.55 0.00 -1.77; Ru -1.74 0.00 -1.74; Ti -0.10 1.52 2.99; Ti -0.10 -1.52 2.99; Ti 2.99 1.52 -0.10; Ti 2.99 -1.52 -0.10"}, "path": {"about": "These hops can be repeated without end, with any steps between forms that differ by under 0.35 Å, which are taken to have no barrier and aren't listed. Energies here are r²SCAN's with the quicker settings, which can be 0.1 eV or more off, over form A, which is the lowest. A form with no energy wasn't fully relaxed in DFT, and its shape may be a learned potential's.", "forms": {"A": {"energy, eV": 0.0, "form": "The guest lies 1.53 Å from the nearest site, which is one of Ru.", "guest's nearest atoms' distances, Å": {"Ru": [1.97, 1.97], "Ti": [2.23, 2.23, 2.23, 2.23]}}}, "hops": [{"from": "A", "to": "A", "in which": "the guest moves 2.17 Å", "top, eV": 0.69}]}, "run_times": ["a perfect crystal, relaxed in r²SCAN in VASP, 4 runs (2 atoms): 64 to 251 s each on 32 vCPUs (AMD EPYC).", "a perfect crystal, relaxed in PBEsol in VASP, 3 runs (2 atoms): 33 to 151 s each on 32 vCPUs (AMD EPYC, Intel Xeon).", "a perfect crystal, relaxed in RPBE in VASP, 3 runs (2 atoms): 52 to 138 s each on 32 vCPUs (AMD EPYC).", "a perfect crystal, relaxed in r²SCAN+rVV10 in VASP, 3 runs (2 atoms): 94 to 262 s each on 32 vCPUs (AMD EPYC, Intel Xeon).", "a reference gas, relaxed in r²SCAN in VASP, with its vibrations, 3 runs (2 atoms): 197 to 355 s each on 16 vCPUs (AMD EPYC, Intel Xeon).", "a reference gas, relaxed in PBEsol in VASP, with its vibrations, 3 runs (2 atoms): 142 to 195 s each on 16 vCPUs (AMD EPYC, Intel Xeon).", "a reference gas, relaxed in RPBE in VASP, with its vibrations, 3 runs (2 atoms): 90 to 153 s each on 16 vCPUs (AMD EPYC).", "a reference gas, relaxed in r²SCAN+rVV10 in VASP, with its vibrations, 3 runs (2 atoms): 550 to 829 s each on 16 vCPUs (AMD EPYC).", "single points in r²SCAN and r²SCAN+rVV10 in VASP, with Bader charges by critic2, and r²SCAN's levels on the fine mesh, 3 runs (108 to 109 atoms): 5,390 to 9,279 s each on 32 vCPUs (AMD EPYC).", "a PBEsol single point in VASP, on the coarse mesh, 3 runs (108 to 109 atoms): 968 to 1,558 s each on 16 vCPUs (AMD EPYC, Intel Xeon).", "a RPBE single point in VASP, on the coarse mesh, 3 runs (108 to 109 atoms): 997 to 1,321 s each on 16 vCPUs (AMD EPYC, Intel Xeon).", "a search for forms and paths with the learned potential PET-OMat-S 1.0, which only proposes structures (109 atoms): 326 s on 8 vCPUs (AMD EPYC).", "a search for forms and paths with the learned potential PET-MAD-S 1.6, which only proposes structures (109 atoms): 623 s on 8 vCPUs (AMD EPYC).", "the choice of the next runs, with any further paths from the learned potential PET-OMat-S 1.0, 4 runs: 2 s each on 4 vCPUs (AMD EPYC).", "a r²SCAN single point in VASP, to screen a proposed structure, 4 runs (109 atoms): 987 to 1,710 s each on 16 vCPUs (AMD EPYC, Intel Xeon).", "a r²SCAN relaxation in VASP, with the guest's force constants, 2 runs (109 atoms): 4,744 to 5,386 s each on 32 vCPUs (AMD EPYC, Intel Xeon).", "a r²SCAN search for a saddle in VASP, with the guest's force constants and a descent to its ends (109 atoms): 8,339 s on 32 vCPUs (AMD EPYC).", "PBEsol single points in VASP, with and without spin, 2 runs (109 atoms): 2,092 to 2,138 s each on 16 vCPUs (AMD EPYC)."]}